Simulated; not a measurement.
{"property": "nucleation of a metal on a surface: a small cluster, flat against heaped", "metal": "Ru", "atoms": 4, "substrate": "β-Si₃N₄(10-10) with 4.5 NH₂ and 4.5 NH per nm²", "series": ["Ru clusters on β-Si₃N₄(10-10) with 4.5 NH₂ and 4.5 NH per nm², by the number of atoms", "Clusters of 4 atoms on β-Si₃N₄(10-10) with 4.5 NH₂ and 4.5 NH per nm², by the metal", "Clusters of 4 Ru atoms, by the substrate"], "slab": "The slab was cut from the bulk crystal, with six planes of Si. Its lowest layers are held at the bulk's places, and their cut bonds are capped with H. Its top was annealed with the learned potential PET-MAD-S 1.6, and r²SCAN+rVV10 then chose among several forms. Its cell has 120 atoms.", "method": "Plane-wave PAW DFT, with a dipole correction, a 2×2 k-mesh and 0.03 eV of Gaussian smearing, from which the energies are extrapolated to none. r²SCAN+rVV10 (cutoff 510 eV) chose the structures. PBEsol (510 eV) and rev-vdW-DF2 (510 eV) relaxed those again wherever they give a value, with no wider search. All are on r²SCAN+rVV10's lattice. HSE06+D3(BJ) (510 eV) gives single points on r²SCAN+rVV10's structures. In the DFT code each final energy had a search for lower electronic states with collinear spins, which doesn't try every magnetic order. There is no spin–orbit, zero-point or thermal term, and no vibrations were calculated. The free atom is in each method's lowest state, which needn't be the real atom's.", "search": "The learned potentials PET-MAD-S v1.6.0 and PET-OMat-S v1.0.0 (with D3) and a third one relaxed 602 random, grown and altered starts, some of them as deep as the lone adatom, and any that split or came within 4.3 Å of its periodic image was dropped. r²SCAN+rVV10 at 450 eV on a 1×1 k-mesh shifted off Γ began to relax 40 of their low structures, and went on with 12, of which 6 had the full settings. A potential also chose some of the relaxations' steps, but every structure here ends on DFT's own forces (at most 0.06 eV/Å, or 0.08 in the other relaxed methods). rev-vdW-DF2's values for the heaped cluster of 4 are from another structure, which another search had chosen, and which is 0.15 eV lower in that method.", "definitions": "A cluster is heaped if an atom sits on top of others, or stands over 1.2 Å above one and clearly further from the slab, so an upright one counts. Any other is called flat, and can be tilted, puckered or even three-dimensional. Either may be a saddle. One under which a bond of the slab has parted counts apart, as reacted. Reactions, alloying and defects weren't searched for. But for their difference, the energies are of the lower of flat and heaped, and a positive binding is a gain.", "known_errors": "This method missed our own marks against measurements. In r²SCAN+rVV10, dimers' binding on metals had a median error of 47% (0.09 eV; always guessing the measured median gives 34%), too strong in 6 of 14, with the right sign in 10 of 11 changes over 0.1 eV. Lone atoms' binding, nearly all on metals, had a median error of 26% (0.53 eV; always guessing the measured median gives 15%), too strong in 21 of 26, with the right sign in 48 of 62 changes over 0.1 eV. Whether the flat cluster of six is the lower gave the observed wetting in 50 of 59 pairs, and wrongly said 'wets' in 9 and 'does not wet' in 0, while guessing that metals alone are wetted gets 50. No nitride, silica or passivated face was among these. A search of twice the effort from another seed, on 25 random pairs of this sort, ended over 0.1 eV lower for 8 of 129 structures and as much higher for 1 (by at most 1.2 eV, or 11% of that one's binding against free atoms). It found 6 forms that the first hadn't, and missed 3. With a denser mesh (and a metal one layer thicker) or a wider sheet, the binding per atom of 12 clusters of four against free atoms moved by at most 0.09 eV (2%). Heaped less flat moved by at most 0.11 eV (10% of its mean size), but for one case whose new search missed the lowest heap, by 2.0 eV.", "doubts": ["Some of these results are doubtful; see the notes after them."], "energies_eV": {"heaped less flat, for the whole cluster (positive if flat is lower)": {"r²SCAN+rVV10": -0.39, "PBEsol": -1.14, "rev-vdW-DF2": -0.82, "HSE06+D3(BJ)": -0.51}, "binding per atom, against lone adatoms": {"r²SCAN+rVV10": 2.1, "PBEsol": 1.69, "rev-vdW-DF2": 1.99, "HSE06+D3(BJ)": 1.69}, "binding of the last atom, against a lone adatom": {"r²SCAN+rVV10": 3.43, "PBEsol": 3.58, "rev-vdW-DF2": 3.73}, "energy per atom over the bulk metal": {"r²SCAN+rVV10": 3.1, "PBEsol": 3.21, "rev-vdW-DF2": 3.04}, "binding per atom, against free atoms": {"r²SCAN+rVV10": 3.57, "PBEsol": 4.56, "rev-vdW-DF2": 4.12, "HSE06+D3(BJ)": 3.1}, "binding against two clusters, of 2 and 2 atoms": {"r²SCAN+rVV10": 3.96, "PBEsol": 5.01, "rev-vdW-DF2": 4.37, "HSE06+D3(BJ)": 3.21}}, "agreement_on_the_sign": {"heaped less flat, for the whole cluster (positive if flat is lower)": "all 4 methods agree", "binding per atom, against lone adatoms": "all 4 methods agree"}, "reacted_over_the_lowest_intact_in_r²SCAN+rVV10_eV": -0.28, "structures_in_r²SCAN+rVV10": {"surface_cell_ang": [[11.56, 0.0], [-1.57, 11.45]], "flat": {"shape": "planar", "raised_atoms": 0, "distances_between_neighbours_ang": [2.27, 2.27, 2.28, 2.28, 3.14, 3.16], "each_atom's_nearest_in_the_slab_ang": ["N 2.21", "H 2.56", "H 2.56", "N 2.19"], "heights_over_the_clean_slab's_highest_atom_but_H_ang": [0.75, 1.24, 1.24, 0.8], "largest_move_of_a_slab_atom_but_H_ang": 0.36, "bader_charge_e": -0.06, "atoms'_Hirshfeld_moments_muB": [1.7, 2.2, 2.1, 1.6], "moment_of_the_cell_muB": 8.0, "highest_filled_and_lowest_empty_level_on_the_mesh_from_the_vacuum_eV": [-3.72, -3.0], "binding_within_the_cluster_lifted_off_and_frozen_eV": 10.45, "binding_of_that_frozen_cluster_to_the_slab_eV": 3.45, "distance_to_its_periodic_image_ang": 9.3, "atoms_from_its_middle_ang": ["Ru 1.04 1.19 -0.26", "Ru -1.18 1.04 0.23", "Ru 1.18 -1.04 0.24", "Ru -1.04 -1.18 -0.21"], "nearest_slab_atoms_ang": ["N -2.43 -2.71 -0.94", "N 2.36 2.82 -0.96", "H 0.79 -1.02 -2.29", "H -1.14 0.67 -2.30", "H 1.86 3.65 -0.62", "H -2.10 -3.61 -0.60", "H -3.37 -2.48 -0.59", "H 3.26 2.74 -0.50", "H 3.68 0.41 -0.62", "H -4.06 -0.50 -0.48", "H -0.36 3.96 -0.60", "H -0.01 -4.16 -0.42", "N 1.47 1.79 -3.43", "Si -2.45 -2.72 -2.72", "Si 2.52 2.97 -2.74"]}, "heaped": {"shape": "three-dimensional", "raised_atoms": 1, "distances_between_neighbours_ang": [2.3, 2.31, 2.36, 2.59, 2.64, 2.65], "each_atom's_nearest_in_the_slab_ang": ["N 2.14, Si 2.26, N 2.29", "N 2.26, N 2.28, N 2.28, H 2.57", "N 2.24", "H 3.72"], "heights_over_the_clean_slab's_highest_atom_but_H_ang": [0.56, -0.8, 0.91, 1.5], "largest_move_of_a_slab_atom_but_H_ang": 1.56, "bader_charge_e": -0.18, "atoms'_Hirshfeld_moments_muB": [0.6, 0.2, 1.5, 1.7], "moment_of_the_cell_muB": 4.0, "highest_filled_and_lowest_empty_level_on_the_mesh_from_the_vacuum_eV": [-3.29, -2.21], "binding_within_the_cluster_lifted_off_and_frozen_eV": 9.92, "binding_of_that_frozen_cluster_to_the_slab_eV": 4.37, "distance_to_its_periodic_image_ang": 9.3, "atoms_from_its_middle_ang": ["Ru 0.34 1.57 0.02", "Ru -0.67 -0.46 -1.34", "Ru 1.28 -0.57 0.36", "Ru -0.94 -0.54 0.96"], "nearest_slab_atoms_ang": ["N 1.96 2.90 -0.43", "N 3.33 -0.30 -0.48", "Si 1.33 1.89 -1.98", "N -0.20 -2.15 -2.77", "N -2.42 -0.22 -2.78", "N 0.32 0.65 -3.07", "N -0.96 3.38 -0.52", "H 0.32 -2.71 -2.10", "H -3.07 0.23 -2.14", "Si -1.33 0.99 -3.44", "H 2.75 2.66 0.16", "Si 0.88 -0.93 -3.45", "H 3.69 0.51 0.01", "H -1.87 3.06 -0.21", "H 1.73 3.88 -0.30", "H 3.94 -1.10 -0.21", "H -0.72 4.18 0.06", "N 0.72 3.38 -2.75", "Si -0.87 3.68 -2.27"]}, "reacted": {"shape": "planar", "distances_between_neighbours_ang": [2.38, 2.43, 2.52], "each_atom's_nearest_in_the_slab_ang": ["H 1.77, N 2.00, N 2.10", "H 1.77, N 1.98, N 2.09", "H 1.66, N 2.12, N 2.23, N 2.28", "N 2.03, Si 2.19, N 2.27, N 2.32"], "heights_over_the_clean_slab's_highest_atom_but_H_ang": [1.0, 0.61, -0.83, -0.16], "slab_bonds_parted": {"H–N": 2, "N–Si": 1}, "largest_move_of_a_slab_atom_but_H_ang": 2.28, "bader_charge_e": 1.21, "atoms'_Hirshfeld_moments_muB": [0.9, 0.9, 0.0, 0.1], "moment_of_the_cell_muB": 2.0, "highest_filled_and_lowest_empty_level_on_the_mesh_from_the_vacuum_eV": [-3.25, -2.31], "distance_to_its_periodic_image_ang": 6.9, "atoms_from_its_middle_ang": ["Ru -0.50 1.07 0.84", "Ru 1.16 -0.78 0.45", "Ru 1.55 -2.63 -0.99", "Ru -2.21 2.34 -0.31"], "nearest_slab_atoms_ang": ["H 0.82 -3.07 0.44", "H -0.22 -0.53 1.53", "N 1.27 1.12 -0.07", "N -2.07 2.16 1.71", "N 3.05 -1.30 -0.27", "Si -0.85 3.16 -1.81", "N 2.52 -1.81 -2.83", "N -3.07 4.45 -0.22", "N -0.25 -2.74 -2.37", "N -1.96 1.96 -2.59", "N 2.00 -4.60 -2.40", "Si 0.80 -1.48 -3.06", "H -0.88 -2.32 -1.70", "H 1.99 1.68 0.40", "H -2.88 1.71 2.13", "H 3.75 -1.37 0.46", "H -2.42 4.92 0.39", "H -1.79 2.91 2.34", "H 2.45 -5.12 -1.66", "Si 3.06 -3.42 -3.12", "Si 3.50 -0.73 -1.84", "H -4.00 4.55 0.18", "H -4.49 0.80 -1.46", "Si 1.31 1.23 -1.81", "Si -3.60 2.27 -3.06", "Si -3.03 4.98 -1.90", "N -1.38 4.74 -2.34", "H 4.59 -3.24 0.14", "N 0.27 0.11 -2.64", "H -2.57 -0.81 -1.43", "N -4.13 3.87 -2.64"]}}, "states_in_HSE06+D3(BJ)": {"flat": {"moment_of_the_cell_muB": 8.0, "highest_filled_and_lowest_empty_level_on_the_mesh_from_the_vacuum_eV": [-3.68, -2.51]}, "heaped": {"moment_of_the_cell_muB": 4.0, "highest_filled_and_lowest_empty_level_on_the_mesh_from_the_vacuum_eV": [-3.64, -1.77]}, "clean slab": {"band_edges_from_the_vacuum_on_a_2x2_mesh_through_Gamma_eV": [-5.44, -0.76]}, "D3's_part_of_heaped_less_flat_which_can_jump_with_coordination_eV": 0.08}, "lone_adatom": {"binding_against_the_free_atom_eV": {"r²SCAN+rVV10": 1.47, "PBEsol": 2.86, "rev-vdW-DF2": 2.13, "HSE06+D3(BJ)": 1.41}, "in_r²SCAN+rVV10": {"each_atom's_nearest_in_the_slab_ang": ["N 2.09, N 2.09, Si 2.30, Si 2.31, N 2.37, N 2.40"], "heights_over_the_clean_slab's_highest_atom_but_H_ang": [-0.51], "largest_move_of_a_slab_atom_but_H_ang": 0.25, "bader_charge_e": -0.2, "atoms'_Hirshfeld_moments_muB": [0.0], "moment_of_the_cell_muB": 0.0, "highest_filled_and_lowest_empty_level_on_the_mesh_from_the_vacuum_eV": [-2.61, -0.99]}}, "free_atom's_unpaired_electrons": {"r²SCAN+rVV10": 4.0, "PBEsol": 4.0, "rev-vdW-DF2": 4.0, "HSE06+D3(BJ)": 4.0}, "bulk_metal_cohesive_energy_eV": {"r²SCAN+rVV10": 6.67, "PBEsol": 7.77, "rev-vdW-DF2": 7.16}, "clean_slab_in_r²SCAN+rVV10": {"band_edges_from_the_vacuum_on_a_2x2_mesh_through_Gamma_eV": [-4.8, -0.71]}, "other_runs": "Those of the lone adatom, the clean slab and the other references are in this pair's record of two atoms, and each smaller cluster's in its own.", "notes_on_the_results": {"doubts": ["Under the lone adatom, a slab atom over 4.5 Å away moved by 1.1 Å, so its energy may include a change of the surface itself.", "Under the flat cluster of 3, a slab atom over 4.5 Å away moved by 1.1 Å, so its energy may include a change of the surface itself.", "Under the flat cluster, a slab atom over 4.5 Å away moved by 1.2 Å, so its energy may include a change of the surface itself.", "Under the heaped cluster, a slab atom over 4.5 Å away moved by 1.4 Å, so its energy may include a change of the surface itself.", "An atom of the heaped cluster lies 0.8 Å below the slab's highest atom but H, and so in the surface or a hollow of it.", "The flat cluster rests on top of the surface's caps, 1.6 Å higher than the foot of the heaped one, which reaches between them, so heaped less flat isn't a preference of shape. Starts at the lone adatom's depth left no lower intact flat one, though a flat one between them may have been missed.", "With 1, 2, 3 and 4 Ru a reacted structure lies lower in r²SCAN+rVV10, so the intact ones that the energies use are only metastable."]}, "run_times": ["relaxations with a learned potential, and not DFT, 5 runs (124 atoms): 1 to 38 s each on one shared H100.", "search for a cluster's structures on the learned potential PET-MAD-S v1.6.0 (124 atoms): 1,364 s on 8 vCPUs (AMD EPYC).", "search for a cluster's structures on the learned potential PET-OMat-S v1.0.0 (124 atoms): 870 s on 8 vCPUs (AMD EPYC).", "r²SCAN+rVV10 points of a first look at a cluster, in the DFT code, 7 runs (124 atoms): 213 to 346 s each on 8 vCPUs (AMD EPYC).", "r²SCAN+rVV10 points of a first look at a cluster (first steps chosen on PET-OMat-S v1.0.0, corrected to them), in the DFT code, 7 runs (124 atoms): 203 to 539 s each on 8 vCPUs (AMD EPYC, Intel Xeon).", "r²SCAN+rVV10 points of a first look at a cluster (first steps chosen on PET-MAD-S v1.6.0, corrected to them), in the DFT code, 6 runs (124 atoms): 242 to 872 s each on 8 vCPUs (AMD EPYC, Intel Xeon).", "r²SCAN+rVV10 points that relax a cluster (first steps chosen on PET-MAD-S v1.6.0, corrected to them), in the DFT code (124 atoms): 903 s on 8 vCPUs (Intel Xeon).", "r²SCAN+rVV10 points that relax a cluster, in the DFT code, 3 runs (124 atoms): 247 to 433 s each on 8 vCPUs (AMD EPYC, Intel Xeon).", "r²SCAN+rVV10 points that relax a cluster (first steps chosen on PET-OMat-S v1.0.0, corrected to them), in the DFT code, 3 runs (124 atoms): 176 to 793 s each on 8 vCPUs (AMD EPYC, Intel Xeon).", "r²SCAN+rVV10 points that relax a cluster, with the search for lower states, in the DFT code, 3 runs (124 atoms): 2,186 to 3,470 s each on 16 vCPUs (AMD EPYC, Intel Xeon).", "r²SCAN+rVV10 points that relax a cluster, with the search for lower states (first steps chosen on PET-MAD-S v1.6.0, corrected to them), in the DFT code (124 atoms): 5,573 s on 16 vCPUs (AMD EPYC).", "search for a cluster's structures at the lone adatom's depth, on the learned potential PET-MAD-S v1.6.0, 3 runs (124 atoms): 159 to 473 s each on 16 vCPUs (AMD EPYC, Intel Xeon).", "search for a cluster's structures at the lone adatom's depth, on the learned potential PET-OMat-S v1.0.0, 3 runs (124 atoms): 129 to 312 s each on 16 vCPUs (Intel Xeon).", "r²SCAN+rVV10 points of a first look at a cluster (first steps chosen on PET-MAD-S v1.6.0, corrected to them), in the DFT code, 10 runs (124 atoms): 26 to 51 s each on one H100.", "r²SCAN+rVV10 points of a first look at a cluster (first steps chosen on PET-OMat-S v1.0.0, corrected to them), in the DFT code, 9 runs (124 atoms): 25 to 42 s each on one H100.", "r²SCAN+rVV10 points that relax a cluster (first steps chosen on PET-OMat-S v1.0.0, corrected to them), in the DFT code, 2 runs (124 atoms): 27 to 38 s each on one H100.", "r²SCAN+rVV10 points that relax a cluster (first steps chosen on PET-MAD-S v1.6.0, corrected to them), in the DFT code, 3 runs (124 atoms): 31 to 53 s each on one H100.", "r²SCAN+rVV10 points that relax a cluster, with the search for lower states (first steps chosen on PET-MAD-S v1.6.0, corrected to them), in the DFT code (124 atoms): 34 s on one H100.", "r²SCAN+rVV10 points that relax a cluster, with the search for lower states (first steps chosen on PET-OMat-S v1.0.0, corrected to them), in the DFT code (124 atoms): 107 s on one H100.", "PBEsol points that relax a cluster, with the search for lower states, in the DFT code (124 atoms): 516 s on 16 vCPUs (Intel Xeon 6975P-C).", "rev-vdW-DF2 points that relax a cluster, with the search for lower states, in the DFT code (124 atoms): 395 s on 16 vCPUs (AMD EPYC).", "HSE06+D3(BJ) single point of a cluster on its slab, with the search for lower states, in the DFT code (124 atoms): 7,789 s on 32 vCPUs (Intel Xeon).", "r²SCAN+rVV10 single points of a cluster lifted off its slab, with the search for lower states, in the DFT code (4 atoms): 317 s on 8 vCPUs (Intel Xeon).", "PBEsol points that relax a cluster, with the search for lower states (first steps chosen on PET-OMat-S v1.0.0, corrected to them), in the DFT code (124 atoms): 39 s on one H100.", "rev-vdW-DF2 points that relax a cluster, with the search for lower states (first steps chosen on PET-OMat-S v1.0.0, corrected to them), in the DFT code (124 atoms): 35 s on one H100.", "HSE06+D3(BJ) single point of a cluster on its slab, with the search for lower states, in the DFT code (124 atoms): 155 s on one H100.", "r²SCAN+rVV10 single points of a cluster lifted off its slab, with the search for lower states, in the DFT code (4 atoms): 32 s on one H100."]}